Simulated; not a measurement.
{"material": "I4/mcm Co₂B(211) on C2/m As₂Te₃(201)", "family": "metals on semiconductors and insulators", "design": {"substrate": "As2Te3", "film": "Co2B", "fit": 1}, "method": "One abrupt interface between two stoichiometric slabs in vacuum, at 0 K, with the film strained to the substrate. Indices are on the axes of each space group's standard setting. Each crystal was relaxed beforehand in r²SCAN+rVV10 in VASP. The learned potential PET-MAD ranked its faces and endings, and with D3 chose the arrangement, and but for magnetic metals and some other magnets set the film's thinning and inner displacements and each slab's far face, which DFT holds as they are. r²SCAN+rVV10 in our DFT code (PAW, 480 eV, dipole correction) relaxed up to 6 Å on each side of the interface, and the same atoms of each slab alone, for up to three pairs of endings. The values are those of the pair with the highest work of separation less the cost of its two cuts, which is the potential's less what the bare slabs gain in DFT. Band edges are those of the unstrained bulk crystals in HSE06, plus any spin–orbit shift from r²SCAN in VASP, lined up by the atoms' potentials in each slab's middle, and followed to the interface along any field there.", "check_against_measurements": {"summary": "The barriers were compared with published measurements on 249 pairs, whatever face was measured and with a pair's two barriers related by its measured gap, and were 0.45 eV off for electrons and 0.53 for holes (root mean square), with the largest misses on wide gaps. Their differences between two substrates under one metal beat predicting none, though for electrons only narrowly without the gaps of over 5 eV, but those between two metals on one substrate didn't: they were 0.44 eV off against 0.38, though 70% of those measured at 0.2 eV or more had the right sign. The works were compared with those of 62 pairs, mostly from liquid drops on ceramics or glass and then raised by 28% (the median by which the solid metals' calculated surface energies exceed their liquids' measured surface tensions), and were 0.76 J/m² too high on average, most of all on nitrides, SiC and diamond, and their differences were worse than predicting none (1.04 against 0.54 J/m²). The dipole is unchecked. Where two metals' barriers were calculated to differ by 0.65 eV or more, the measured difference was typically a third of that, so a ranking of metals is the calculation's, and may not hold in real contacts. The 25 electron barriers that were calculated at 0.6 eV or less, with 1.5 eV or more for holes, were 0.5 eV too low on average. About a fifth of the library was added after this comparison: most of its magnets, ordered alloys and semimetals, every crystal of over 24 atoms, and those with Pr, Nd or a noble gas. Eleven electron barriers with those metals, seven of them Cr's, were then 0.77 eV off, or 0.43 without Cr on BN, which was 2.2 eV too low. Three more were stopped unfinished.", "properties": {"electron barrier": {"bar": "missed, with an error in a change of substrate of 0.63 eV, against a bar of 0.40 and 1.31 for predicting no change", "least_change_taken_as_resolved": "0.65 eV"}, "hole barrier": {"bar": "missed, with an error in a change of substrate of 0.80 eV, against a bar of 0.40 and 1.71 for predicting no change", "least_change_taken_as_resolved": "0.8 eV"}}, "failed": {"a barrier's change between two metals on one substrate": "an error of 0.44 eV, against a bar of 0.40 and 0.38 for predicting no change", "work of separation": "an error in a change of 1.04 J/m², against a bar of 0.45 and 0.54 for predicting no change"}}, "known_limit": "Against measurements of liquid metals on crystals with a gap, this method's works of separation did worse than predicting no change. They are those of ideal, clean faces, and can be many times the measured ones, above all on diamond, SiC and nitrides. Our DFT code often warns that a k-mesh, which is shifted off Γ, lacks the crystal's symmetry. For 107 bulk crystals with that warning, the HSE06 gaps were within 0.1 eV of VASP's. Its effect on the slabs is untested.", "warnings": ["Spin–orbit coupling may close or invert As₂Te₃'s gap, which these edges don't allow for, so they may be out by a few tenths of an eV.", "Nothing tests how far the two crystals would react in time, or whether this interface could be grown. Other faces, endings or oxygen contents can give very different values."], "caution": "Some of these results are doubtful; see the notes after them.", "substrate": {"formula": "As2Te3", "space_group": "C2/m", "lattice_lengths_A": [14.653, 4.022, 10.022], "face": "(201)", "cells_in_the_ending": 1, "outer_planes_before_relaxing": "Te, Te at 0.6 Å, AsTe at 1.3 Å, As at 1.9 Å", "on_the_relaxed_bare_face": "each element's outermost atom lies at a depth of 0.0 Å for Te and 1.4 Å for As", "hse06_gap_eV": 0.67, "r2scan_rvv10_gap_without_spin_orbit_coupling_eV": 0.57, "spin_orbit_coupling_included": true, "bare_ionisation_energy_eV": 4.99, "bare_electron_affinity_eV": 4.32}, "film": {"formula": "Co2B", "space_group": "I4/mcm", "lattice_lengths_A": [4.914, 4.914, 4.244], "face": "(211)", "cells_in_the_ending": 1, "outer_planes_before_relaxing": "CoB, Co₂ at 0.5 Å, CoB at 0.9 Å, CoB at 2.0 Å", "on_the_relaxed_bare_face": "each element's outermost atom lies at a depth of 0.0 Å for B and 0.1 Å for Co", "note": "The lattice lengths are the unstrained crystal's, and the bare levels the strained film's.", "bare_work_function_eV": 5.01}, "fit": "2 cells of Co₂B(211) on 1 of As₂Te₃(201), with [1-1-1] along [010], in 51.8 Å² and 112 atoms; the film is strained by +1.5% and −2.7% in the plane and +0.7% along its normal", "values": {"electron_barrier_eV": 0.32, "hole_barrier_eV": 0.35, "work_of_separation_J_per_m2": 1.75, "shortest_distance_across_A": 2.28, "interface_dipole_eV": 0.37}, "standard_errors": {}, "definitions": {"electron_barrier_eV": "The substrate's conduction edge less the Fermi level.", "hole_barrier_eV": "The Fermi level less the substrate's valence edge.", "work_of_separation_J_per_m2": "The energy to part the interface into two relaxed slabs, with the film still strained.", "shortest_distance_across_A": "The shortest distance between an atom of the substrate and one of the film.", "interface_dipole_eV": "How far joining raises the film's levels against the substrate's, from where a common vacuum level puts them."}, "search": ["the learned potential PET-MAD, with D3's dispersion, relaxed 32 placings, and has a work of separation of 2.10 J/m² for this one", "As₂Te₃ ends, before relaxing and in one cell of its face, in Te, Te at 0.6 Å, AsTe at 1.3 Å, As at 1.9 Å", "Co₂B ends, before relaxing and in one cell of its face, in CoB, Co₂ at 0.5 Å, CoB at 0.9 Å, CoB at 2.0 Å", "the potential has no spin, and was given Ni in place of Co", "in the search, ferromagnetic Co₂B kept its bulk's structure throughout"], "other_endings": [], "bonding": "shortest distance across 2.28 Å (B–Te, the film's atom first); contacts within 1.17 times their covalent radii and 0.7 Å of both atoms' shortest: B–Te 3.9 per nm² at 2.28–2.37 Å, Co–As 7.7 per nm² at 2.28–2.50 Å, Co–Te 13.5 per nm² at 2.53–2.66 Å", "structure": {"cell_A": [[4.022, 0.0, 0.0], [-2.011, 12.884, 0.0], [0.0, 0.0, 48.0]], "symbols": "Te Te As Te As As Te As Te Te Te Te As Te As As Te As Te Te Te Te As Te As As Te As Te Te Te Te As Te As As Te As Te Te B Co Co Co Co B B Co Co Co Co B B Co Co Co Co B B Co Co Co Co B B Co Co Co Co B B Co Co Co Co B B Co Co Co Co B B Co Co Co Co B B Co Co Co Co B B Co Co Co Co B B Co Co Co Co B B Co Co Co Co B", "substrate_atoms": 40, "positions_from_the_learned_potential_A": [[0.01, 0.71, 7.18], [2.02, 4.1, 7.73], [2.02, 11.34, 8.48], [-0.01, 7.73, 8.43], [2.01, 1.7, 9.02], [-0.0, 4.84, 9.61], [0.01, 11.75, 10.22], [2.01, 8.13, 10.22], [0.01, 2.46, 10.91], [2.02, 5.83, 11.5], [-0.0, 9.05, 12.82], [2.01, 12.42, 13.46], [-0.0, 6.72, 14.06], [2.01, 3.05, 14.21], [2.01, 9.98, 14.74], [2.01, 0.27, 15.31], [2.01, 7.2, 15.85], [0.0, 3.53, 16.0], [-0.0, 10.71, 16.59], [-0.0, 1.2, 17.24], [2.01, 4.43, 18.5], [-0.0, 7.8, 19.15], [2.01, 2.1, 19.74], [2.01, 11.31, 19.89], [0.0, 5.35, 20.42], [2.01, 8.53, 21.0], [0.0, 2.57, 21.53], [0.0, 11.79, 21.68], [2.01, 6.09, 22.27], [-0.0, 9.45, 22.92], [1.86, 11.79, 24.91], [2.16, 2.55, 24.8], [2.17, 8.45, 26.39], [0.13, 6.89, 25.52], [-0.14, 12.78, 26.45], [0.09, 3.3, 26.42], [-0.15, 10.56, 28.08], [2.55, 7.77, 28.8], [3.69, 1.29, 28.52], [2.35, 4.89, 28.24], [1.88, 1.82, 40.82], [-0.15, 4.79, 40.66], [-0.15, 2.12, 40.34], [0.86, 12.87, 40.32], [1.87, 3.76, 40.0], [0.85, 0.3, 39.84], [1.83, 11.66, 38.86], [1.81, 1.74, 38.7], [-0.2, 11.96, 38.38], [-0.2, 3.38, 38.36], [3.83, 0.72, 38.04], [1.8, 3.69, 37.88], [0.77, 2.17, 36.89], [2.77, 5.14, 36.73], [2.77, 2.47, 36.41], [1.76, 0.34, 36.39], [0.76, 4.11, 36.07], [3.76, 0.64, 35.91], [0.72, 12.0, 34.93], [0.7, 2.09, 34.77], [-1.3, 12.31, 34.45], [2.72, 3.73, 34.43], [2.72, 1.06, 34.11], [0.69, 4.04, 33.95], [-0.34, 2.51, 32.96], [0.65, 11.93, 32.8], [1.66, 2.82, 32.48], [0.66, 0.68, 32.46], [-0.35, 4.46, 32.14], [2.65, 0.99, 31.98], [-0.39, 12.35, 31.0], [3.62, 2.44, 30.84], [1.61, 12.65, 30.52], [1.61, 4.08, 30.5], [1.61, 1.41, 30.18], [-0.41, 4.38, 30.02], [0.87, 8.26, 40.82], [-1.16, 11.23, 40.66], [-1.15, 8.57, 40.34], [1.86, 6.43, 40.32], [0.86, 10.21, 40.0], [-0.16, 6.74, 39.84], [2.83, 5.21, 38.86], [0.81, 8.19, 38.7], [0.81, 5.52, 38.38], [-1.2, 9.83, 38.36], [2.82, 7.16, 38.04], [0.79, 10.13, 37.88], [-0.24, 8.61, 36.89], [1.76, 11.58, 36.73], [1.76, 8.91, 36.41], [0.76, 6.78, 36.39], [-0.25, 10.55, 36.07], [2.76, 7.08, 35.91], [1.72, 5.56, 34.93], [-0.3, 8.53, 34.77], [-0.3, 5.86, 34.45], [1.71, 10.17, 34.43], [1.71, 7.51, 34.11], [-0.31, 10.48, 33.95], [-1.34, 8.95, 32.96], [1.66, 5.48, 32.8], [0.66, 9.26, 32.48], [-0.35, 7.12, 32.46], [-1.35, 10.9, 32.14], [1.65, 7.43, 31.98], [0.62, 5.91, 31.0], [2.61, 8.88, 30.84], [2.62, 6.21, 30.52], [0.61, 10.52, 30.5], [0.61, 7.85, 30.18], [-1.42, 10.82, 30.02]], "relaxed_positions_A": [[0.01, 0.71, 7.18], [2.02, 4.1, 7.73], [2.02, 11.34, 8.48], [-0.01, 7.73, 8.43], [2.01, 1.7, 9.02], [-0.0, 4.84, 9.61], [0.01, 11.75, 10.22], [2.01, 8.13, 10.22], [0.01, 2.46, 10.91], [2.02, 5.83, 11.5], [0.0, 9.05, 12.82], [2.01, 12.42, 13.46], [0.0, 6.72, 14.06], [2.01, 3.05, 14.21], [2.01, 9.98, 14.74], [2.01, 0.27, 15.31], [2.01, 7.2, 15.85], [0.0, 3.53, 16.0], [0.0, 10.71, 16.59], [0.0, 1.2, 17.24], [2.01, 4.43, 18.5], [0.0, 7.8, 19.15], [2.01, 2.1, 19.74], [2.01, 11.31, 19.89], [0.0, 5.35, 20.42], [2.01, 8.53, 21.0], [0.0, 2.57, 21.53], [0.0, 11.79, 21.68], [2.01, 6.09, 22.27], [0.0, 9.45, 22.92], [1.88, 11.76, 24.85], [2.2, 2.59, 24.66], [2.2, 8.45, 26.4], [0.14, 6.82, 25.55], [-0.12, 12.75, 26.39], [0.17, 3.63, 26.07], [-0.18, 10.56, 28.04], [2.51, 7.81, 28.83], [3.72, 1.31, 28.5], [2.36, 4.85, 28.29], [1.85, 1.78, 40.82], [-0.17, 4.75, 40.66], [-0.17, 2.08, 40.34], [0.83, 12.83, 40.32], [1.84, 3.72, 40.0], [0.82, 0.25, 39.84], [1.8, 11.61, 38.86], [1.79, 1.7, 38.7], [-0.22, 11.92, 38.38], [-0.22, 3.34, 38.36], [3.8, 0.68, 38.04], [1.78, 3.65, 37.88], [0.74, 2.12, 36.89], [2.74, 5.1, 36.73], [2.74, 2.43, 36.41], [1.74, 0.29, 36.39], [0.73, 4.07, 36.07], [3.74, 0.6, 35.91], [0.69, 11.96, 34.93], [0.71, 2.06, 34.77], [-1.32, 12.28, 34.45], [2.69, 3.68, 34.45], [2.7, 1.03, 34.12], [0.69, 4.01, 33.97], [-0.35, 2.46, 32.96], [0.67, 11.91, 32.8], [1.65, 2.79, 32.48], [0.67, 0.63, 32.51], [-0.39, 4.42, 32.19], [2.66, 0.97, 32.01], [-0.35, 12.33, 30.98], [3.64, 2.48, 30.82], [1.66, 12.7, 30.53], [1.55, 4.04, 30.55], [1.66, 1.38, 30.18], [-0.39, 4.46, 30.14], [0.85, 8.22, 40.82], [-1.18, 11.19, 40.66], [-1.18, 8.52, 40.34], [1.84, 6.39, 40.32], [0.84, 10.17, 40.0], [-0.18, 6.7, 39.84], [2.81, 5.17, 38.86], [0.78, 8.14, 38.7], [0.78, 5.48, 38.38], [-1.23, 9.78, 38.36], [2.8, 7.12, 38.04], [0.77, 10.09, 37.88], [-0.26, 8.57, 36.89], [1.74, 11.54, 36.73], [1.74, 8.87, 36.41], [0.73, 6.74, 36.39], [-0.27, 10.51, 36.07], [2.73, 7.04, 35.91], [1.7, 5.52, 34.93], [-0.31, 8.5, 34.77], [-0.32, 5.84, 34.44], [1.69, 10.12, 34.44], [1.68, 7.48, 34.11], [-0.33, 10.45, 33.95], [-1.36, 8.93, 32.98], [1.64, 5.47, 32.8], [0.63, 9.25, 32.46], [-0.38, 7.08, 32.48], [-1.37, 10.9, 32.15], [1.61, 7.4, 31.97], [0.58, 5.88, 30.99], [2.61, 8.95, 30.86], [2.59, 6.24, 30.48], [0.64, 10.52, 30.49], [0.58, 7.87, 30.2], [-1.36, 10.95, 30.06]], "largest_force_eV_per_A": 0.059}, "notes_on_the_results": {"warnings": ["The joined cell has rearranged, moving an atom of As in As₂Te₃ by 2.1 Å, and another search could end elsewhere."]}, "run_times": ["structure search with the learned potential PET-MAD and D3 (112 atoms): 368 s on 16 vCPUs (AMD EPYC).", "r²SCAN+rVV10 potentials and edges of a bulk crystal in our DFT code (10 atoms): 6 s on 16 vCPUs (AMD EPYC).", "HSE06 band edges of a bulk crystal in our DFT code (10 atoms): 19 s on 16 vCPUs (AMD EPYC).", "r²SCAN+rVV10 relaxation of a slab in our DFT code, 3 runs (40 to 112 atoms): 91 to 1,827 s each on 16 vCPUs (AMD EPYC, Intel Xeon).", "r²SCAN+rVV10 single point of a slab in our DFT code (112 atoms): 661 s on 60 vCPUs (Intel Xeon).", "r²SCAN+rVV10 single point of a slab in our DFT code, 2 runs (40 to 72 atoms): 84 to 319 s each on 16 vCPUs (Intel Xeon)."]}